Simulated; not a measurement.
{"material": "amorphous La₄₃Si₄₃Y₁₄ oxide", "family": "silicate, aluminate and oxynitride glasses", "design": {"Al": 0, "Mg": 0, "Sr": 0, "La": 43, "Y": 14, "Sc": 0, "Ta": 0, "Ti": 0, "nitrogen": 0}, "nominal_atomic_percent": {"La": 15.84, "Si": 15.84, "Y": 5.16, "O": 63.17}, "method": "One small cell of this glass, which a learned potential quenched from the melt. r²SCAN in the DFT code relaxed the atoms without spin, in a cell whose volume the potential had set, and HSE06 was run on the result. A gap lies between a cell's highest filled and lowest empty levels at Γ, so tail and defect states count. The formation energy is from the elements' crystals and O₂ and N₂ molecules, with no correction. The quench is many orders of magnitude faster than any real melt's, and the glass has no hydrogen or pores, so a deposited film may be denser or lighter. This composition may crystallise or unmix when it is really melted.", "check_against_measurements": "None of these values has been checked against measurements.", "atoms_in_the_cell": {"La": 12, "O": 48, "Si": 12, "Y": 4}, "shows_crystalline_order": false, "formation_energy_ev_per_atom": -3.435, "r2scan_gap_ev": 4.629, "hse06_gap_ev": 5.951, "relaxation": {"converged": true, "steps": 20, "energy_change_ev": -0.242, "largest_force_left_ev_per_angstrom": 0.03}, "structure_from_the_learned_potential": {"cubic_cell_side_angstrom": 10.343, "positions_angstrom": {"La": [[1.758, 0.429, 10.25], [5.262, 0.071, 3.959], [2.772, 9.555, 6.582], [1.15, 5.892, 4.567], [4.868, 3.534, 2.759], [8.408, 3.114, 1.89], [1.113, 3.753, 7.92], [5.316, 6.64, 6.239], [6.529, 9.75, 7.511], [9.454, 8.001, 8.732], [2.94, 6.871, 0.479], [1.011, 1.663, 3.947]], "O": [[6.374, 5.595, 8.386], [1.106, 0.976, 7.882], [5.196, 2.735, 9.067], [10.065, 0.492, 5.612], [4.331, 0.914, 1.858], [6.459, 2.118, 3.668], [0.307, 4.117, 0.831], [0.458, 6.678, 0.09], [3.591, 9.328, 0.239], [2.605, 5.715, 8.693], [9.523, 3.032, 3.929], [7.773, 2.351, 9.571], [6.36, 2.188, 6.862], [1.6, 2.098, 1.776], [1.698, 3.656, 5.524], [6.861, 7.019, 4.358], [7.399, 7.685, 9.903], [5.926, 0.429, 10.163], [9.109, 0.879, 2.177], [7.342, 10.234, 5.194], [8.526, 5.53, 1.016], [2.14, 2.827, 9.784], [4.245, 0.748, 7.563], [0.803, 9.733, 2.497], [9.379, 2.487, 7.125], [3.582, 2.205, 4.501], [1.639, 8.215, 8.303], [5.326, 6.445, 0.432], [0.669, 6.049, 6.946], [2.223, 7.44, 2.822], [7.027, 4.89, 3.072], [3.844, 3.327, 6.963], [2.686, 9.845, 4.199], [3.96, 4.856, 4.765], [9.212, 6.122, 4.35], [5.196, 7.861, 8.408], [5.697, 9.021, 1.93], [4.925, 8.963, 5.857], [8.973, 10.249, 7.961], [6.177, 2.922, 1.066], [7.924, 7.943, 6.89], [7.401, 4.632, 5.75], [9.48, 4.888, 8.957], [10.032, 9.588, 0.235], [2.846, 4.527, 1.522], [2.938, 7.065, 6.325], [8.716, 8.577, 2.501], [0.669, 8.266, 4.744]], "Si": [[7.687, 5.546, 4.426], [3.331, 3.517, 5.418], [1.65, 8.776, 3.535], [6.287, 2.053, 10.079], [1.821, 3.445, 0.908], [6.075, 6.865, 9.361], [9.599, 9.748, 1.796], [4.886, 2.213, 7.567], [4.895, 10.044, 0.942], [9.955, 0.926, 7.2], [9.846, 5.397, 0.132], [1.983, 6.751, 7.618]], "Y": [[7.7, 3.919, 7.973], [8.699, 8.485, 4.908], [7.085, 7.114, 1.831], [7.973, 2.031, 5.162]]}}, "structure_relaxed_by_dft": {"cubic_cell_side_angstrom": 10.343, "positions_angstrom": {"La": [[1.857, 0.668, 0.181], [5.267, 10.313, 3.952], [2.738, 9.573, 6.567], [1.134, 5.832, 4.443], [4.657, 3.36, 2.699], [8.318, 3.142, 1.908], [1.182, 3.727, 7.913], [5.296, 6.59, 6.227], [6.565, 9.727, 7.515], [9.507, 8.064, 8.722], [2.925, 6.958, 0.329], [0.867, 1.588, 3.973]], "O": [[6.436, 5.581, 8.378], [1.067, 1.131, 8.269], [4.962, 2.643, 9.172], [0.316, 0.351, 5.93], [4.208, 0.883, 1.768], [6.376, 2.052, 3.641], [0.272, 4.29, 1.243], [0.456, 6.67, 0.057], [3.585, 9.349, 0.118], [2.614, 5.709, 8.555], [9.379, 2.928, 3.976], [7.641, 2.401, 9.498], [6.29, 2.327, 6.96], [1.956, 2.443, 2.097], [1.682, 3.597, 5.436], [6.867, 7.037, 4.307], [7.386, 7.735, 9.828], [5.938, 0.404, 10.154], [9.398, 0.985, 2.018], [7.46, 10.296, 5.227], [8.45, 5.572, 0.961], [1.961, 3.043, 9.989], [4.291, 0.702, 7.516], [0.895, 9.728, 2.463], [9.417, 2.448, 7.063], [3.605, 2.033, 4.606], [1.603, 8.153, 8.159], [5.34, 6.48, 0.388], [0.627, 5.974, 6.856], [2.256, 7.396, 2.756], [6.948, 4.864, 3.042], [3.706, 3.26, 7.009], [2.744, 9.711, 4.197], [4.009, 4.683, 4.755], [9.182, 6.05, 4.2], [5.169, 7.799, 8.35], [5.649, 9.018, 1.886], [4.991, 8.912, 5.852], [8.969, 10.277, 7.959], [6.131, 2.846, 1.097], [7.969, 7.925, 6.864], [7.375, 4.67, 5.709], [9.612, 4.678, 9.117], [10.178, 9.577, 0.184], [2.876, 4.829, 1.509], [2.891, 7.036, 6.179], [8.7, 8.698, 2.41], [0.612, 8.193, 4.611]], "Si": [[7.646, 5.536, 4.352], [3.306, 3.394, 5.417], [1.691, 8.707, 3.494], [6.19, 2.047, 10.069], [1.81, 3.706, 1.104], [6.084, 6.862, 9.321], [9.695, 9.771, 1.715], [4.812, 2.21, 7.619], [4.862, 10.033, 0.886], [10.061, 0.936, 7.345], [9.858, 5.393, 0.231], [1.95, 6.706, 7.471]], "Y": [[7.804, 3.955, 7.979], [8.673, 8.426, 4.883], [7.072, 7.146, 1.763], [7.76, 2.17, 5.216]]}}, "run_times": ["a learned potential's quench at 7 K/ps in LAMMPS, 4 melts to a run, 4 runs (399 to 402 atoms): 3,776 to 4,714 s each on 4 vCPUs (AMD EPYC).", "a learned potential's quench of 6 small cells in LAMMPS (79 atoms): 317 s on 4 vCPUs (AMD EPYC).", "r²SCAN relaxation, 6 runs (76 to 79 atoms): 35 to 149 s each on 16 vCPUs (AMD EPYC, Intel Xeon).", "r²SCAN single point, 6 runs (76 to 79 atoms): 7 to 12 s each on 16 vCPUs (AMD EPYC, Intel Xeon).", "HSE06 single point, 6 runs (76 to 79 atoms): 18 to 42 s each on 16 vCPUs (AMD EPYC, Intel Xeon)."]}